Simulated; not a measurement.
{"formula": "Bi2CmO4At", "space_group": "P4/mmm", "property": "magnetic ground state among collinear orders", "method": {"name": "r²SCAN", "program": "dft", "known_error": "On compounds of Ce, Yb and the actinides in our tests, it told rightly whether a magnet has a net moment or is an antiferromagnet in 29 of 41, and gave moments to 30 of 43 that have no magnetic order."}, "notes": ["The moments are spins alone, and a site's is that within a sphere whose radius is about 0.4 of its atom's shortest bond.", "The values with spin–orbit coupling rest on a further run, with no atom moved and the spins started along c. All the others leave it out.", "Nearly all the compounds of At and Cm from which the hull is built are copies of like elements' compounds, so a missing competing phase is likelier than usual.", "Spin–orbit coupling, left out unless a result names it, is strong in At. In our r²SCAN tests it raised four astatides' formation energies by 0.2 eV per At atom, lowered KAtF₄'s by as much, and narrowed the astatides' gaps by up to 0.9 eV.", "The ground state's two gaps alone don't show whether spin–orbit coupling has inverted the bands.", "With spin–orbit coupling a gap in r²SCAN is usually too narrow, unless the bands are inverted, so it needn't be nearer the real one than the gap without."], "caution": "Some of these results are doubtful; see the notes after them.", "values": {"magnetic_order": "antiferromagnetic", "kind_of_order_is_decided_in_this_method": true, "net_moment_μB_per_formula_unit": 0.0, "site_moments_μB": {"Cm": [6.51, -6.51]}, "with_spin_orbit": {"sizes_of_spin_moments_μB": {"Cm": 6.33}}, "without_it_on_the_same_k_points": {"sizes_of_spin_moments_μB": {"Cm": 6.51}}, "list_of_orders": [{"order": "the ground state's order (spins opposed in all of the Cm–Cm pairs at 3.98 Å and all at 9.90 Å)", "energy_meV_per_magnetic_atom": -6.5}, {"order": "spins opposed in all of the Cm–Cm pairs at 3.98 Å and none at 9.90 Å", "energy_meV_per_magnetic_atom": -6.4}, {"order": "spins opposed in half of the Cm–Cm pairs at 3.98 Å and all at 9.90 Å", "energy_meV_per_magnetic_atom": -4.3}, {"order": "spins opposed in half of the Cm–Cm pairs at 3.98 Å and none at 9.90 Å", "energy_meV_per_magnetic_atom": -4.2}, {"order": "parallel spins", "energy_meV_per_magnetic_atom": 0}]}, "structure": {"cell": {"a": 3.979, "c": 9.904}, "sites": [["Bi", "2g", 0, 0, 0.2533], ["Cm", "1c", 0.5, 0.5, 0], ["O", "4i", 0, 0.5, 0.146], ["At", "1d", 0.5, 0.5, 0.5]], "relaxed_in": "r²SCAN", "starting_structure": "a guess, made by putting other elements into another crystal's structure, with its cell estimated from like compounds, by learned potentials and a fit to DFT's volumes"}, "ground_state": {"method": "r²SCAN", "program": "dft", "energy_above_hull_meV_per_atom": 0}, "notes_on_the_results": {"notes": ["By their coarse meshes of k-points, the list's energies can be several meV off.", "Spins are opposed in all of the Cm–Cm pairs at 3.98 Å and in none at 5.63 Å. The spins form alternating (111) layers, 2.7 Å apart.", "This is the lowest state found from six collinear starts. The list's distances and energies, per Cm, are from rougher runs with fewer k-points, on the structure relaxed from parallel spins. With the two compared states relaxed and with the full k-points, this state lies 6.4 meV per Cm below parallel spins. The list leaves out further states, from −0.1 up.", "At its size, the gap in r²SCAN is typically 20 to 40% too narrow, by our tests, and can be under half the real one."]}}